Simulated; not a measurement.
{"reaction": "Sc(Me-amd)3 + BH3 → ScH(Me-amd)2 + BH2N(C(CH3)(NCH3))(CH3)", "what": "Exchange of ligands in the gas: Me-amd on Sc changes places with H on the B of BH3.", "abbreviations": {"Me-amd": "N,N'-dimethylacetamidinate, C4H9N2"}, "about": "One reaction of two uncharged molecules in the gas. The first is a precursor for atomic layer or chemical vapour deposition, a fragment of one or the product of its earlier exchanges, and the other a co-reactant, etchant, by-product or radical that it may meet. Such reactions run where doses overlap, and are only analogues of those on a surface. The reaction was listed by rule, so the same pair may react faster in another way, and its molecules may never have been made. Each is taken as a monomer, though some, such as BH3 and many of Al's, dimerise. Formulas show which atoms are joined, and no multiple bonds.", "method": {"program": "PySCF 2.15.1, in Gaussian basis sets with density fitting. Elements beyond Kr have scalar-relativistic core potentials, and lighter ones no relativity.", "search": "The learned potential OrbMol-v2 searched each molecule's shapes, conformers and spins. It sought the path from random guesses with the bonds half made, and by drawing the free molecules together, and followed each saddle down on both sides. Isomers of one complex are taken to interconvert freely.", "structures": "The lowest few forms of each molecule and the lowest path's saddles were relaxed in ωB97X-D3(BJ), in def2-TZVP with def2-SVP on C and H. So were that path's intermediates, and the reactants' complex and the deepest one where the potential binds them by over 34 kJ/mol, in one whole spin. That functional also gave the harmonic vibrations (by finite differences), the dipoles, the Mayer bond orders and the Hirshfeld charges, whose free atoms are spherical, spin-restricted Hartree–Fock ones.", "energies": "Single points on those structures in def2-TZVPD, with no counterpoise correction. ωB97M-V is the main method, and each molecule has the spin that is lowest in it. Open shells are unrestricted, and so is a singlet saddle, pair's complex or molecule with a partly filled d shell, where ωB97X-D3(BJ) finds that lower. Those states were tested for stability only in that functional, from which the others start. The d⁰ molecules of Cr, Ru and Os were tested too, unless a doubt says otherwise, but are taken as open shells only where all four functionals prefer that by 8 kJ/mol or more, since exact exchange favours it. Other singlet molecules are restricted and untested. r²SCAN has no exact exchange, and usually puts barriers too low. Spin–orbit coupling is left out, but for the levels of free O, OH and halogen atoms, which are from separate first-order PBE0 runs in our DFT code.", "thermal_terms": "Ideal gases at 1 bar, of rigid rotors with unscaled harmonic vibrations, each in one conformer. The entropy of modes under about 100 cm⁻¹ is damped by Grimme's formula. All the methods share these terms.", "rates": "Transition-state theory from the free reactants over each saddle, with Eckart's tunnelling. That is in series with their meeting, as hard spheres 5 Å across, and with the products' parting, by detailed balance with such a meeting (or for a single product, with its falling apart at kT/h). They're forward rates, in the limit of high pressure, with any complex in a steady state. An error of 10 kJ/mol changes one eightfold at 300 °C. The shared entropies' error can be tenfold too, and isn't in the spread."}, "known_errors": ["Against measurements on small molecules, ωB97M-V missed three of our five marks. Its reaction enthalpies are off by 7 kJ/mol on average (8%) in 27 cases with no transition metal, which passed, and by 20 (24%) in 14 with one, which missed. Its 16 rates of abstraction are off threefold on average, which passed. Its 12 other rates are off twentyfold, and their changes between like cases by 106%, which missed. The worst are its only two of transition metals: Ti(NMe2)4 with NH3 is ten million times too slow, for no known reason, and Fe(CO)4 with H2, which changes spin, 20,000 times too fast. Its 20 activation energies are off by 7 kJ/mol (42%), which missed. In that order CCSD(T), which lacks that Ti case, is off by 6%, 16%, elevenfold, eightfold and 21%. Four more cases have no calculated rate. Nearly all the rates are of silanes and germanes, and none is of Mo, W, Ru, Rh or Ir, nor of an exchange between centres, a silylation, an addition to an oxo or a transfer of O.", "In 47 random cases with a rate, most of them small, a separate search from other random starts gave one over ten times higher in 1 (2%), by 300,000 times, and over ten times lower in 2.", "DFT refines only the potential's lowest saddle for a stage, unless that fails. "], "molecules": {"Sc(Me-amd)3": {"spin": "singlet", "reacting_bonds": ["Sc–N 2.18 Å, order 0.49; summed over that group's 2 donor atoms, 0.99"], "charges_e": ["Sc +0.50"], "dipole_D": 1.21, "symmetry_number": 3}, "BH3": {"spin": "singlet", "reacting_bonds": ["B–H 1.20 Å, order 0.98"], "charges_e": ["B +0.18"], "dipole_D": 0.0, "symmetry_number": 6}, "ScH(Me-amd)2": {"spin": "singlet", "reacting_bonds": ["Sc–H 1.84 Å, order 0.91"], "charges_e": ["Sc +0.51"], "dipole_D": 3.24, "symmetry_number": 2}, "BH2N(C(CH3)(NCH3))(CH3)": {"spin": "singlet", "reacting_bonds": ["B–N 1.60 Å, order 0.81; summed over that group's 2 donor atoms, 1.62"], "charges_e": ["B +0.03"], "dipole_D": 4.23, "symmetry_number": 2}}, "reaction_enthalpy_at_298_K_kJ_mol": {"ωB97M-V": 46.7, "PW6B95-D3(BJ)": 33.0, "PBE0-D3(BJ)": 30.0, "r²SCAN-D4": 43.5, "range": "16.7 kJ/mol, 44% of their mean size", "signs": "agree"}, "of_which_zero_point_kJ_mol": 5.4, "reaction_entropy_at_298_K_J_mol_K": 37.5, "ωB97M-V_reaction_free_energy_at_1_bar_kJ_mol": {"100 °C": 32.0, "200 °C": 27.5, "300 °C": 22.9, "400 °C": 18.2}, "paths": [{"whole_spin": "singlet", "tries": 248, "path": "The lowest found. A lower one may exist.", "stages": [{"saddle_between": "the reactants' complex and an intermediate with both the old and the new bonds, by descents in DFT", "imaginary_mode_cm-1": "67i", "enthalpy_over_the_free_reactants_at_298_K_kJ_mol": {"ωB97M-V": -11.0, "PW6B95-D3(BJ)": -12.1, "PBE0-D3(BJ)": -10.3, "r²SCAN-D4": -10.0, "range": "2.1 kJ/mol, 19% of their mean size", "signs": "agree"}, "of_which_zero_point_kJ_mol": 6.3, "entropy_at_298_K_J_mol_K": -134.6, "parting": ["Sc–N 2.19 Å, order 0.51; summed over that group's 2 donor atoms, 1.02", "B–H 1.20 Å, order 0.96"], "forming": ["Sc–H 3.30 Å, order 0.00", "B–N 3.12 Å, order 0.00"], "charge_on_the_first_reactants_atoms_e": 0.04, "structure_Å": "Sc 0.00 0.00 0.00; C -0.06 2.70 2.04; H -0.81 3.48 2.29; H 0.67 3.15 1.35; H 0.50 2.47 2.96; N -0.65 1.55 1.40; C -1.30 0.63 2.11; C -1.61 0.80 3.58; H -2.51 0.24 3.87; H -0.77 0.43 4.18; H -1.76 1.86 3.84; N -1.59 -0.47 1.44; C -2.20 -1.62 2.07; H -3.23 -1.42 2.41; H -1.63 -1.99 2.95; H -2.25 -2.44 1.35; C 2.78 1.40 -1.45; H 3.25 0.70 -2.17; H 2.11 2.05 -2.03; H 3.58 2.04 -1.03; N 2.01 0.73 -0.42; C 2.54 -0.20 0.35; C 3.99 -0.64 0.28; H 4.06 -1.57 -0.30; H 4.62 0.12 -0.21; H 4.39 -0.83 1.28; N 1.68 -0.79 1.18; C 2.06 -1.92 1.99; H 2.80 -1.65 2.76; H 1.17 -2.30 2.51; H 2.48 -2.76 1.40; C -0.17 -3.25 -1.11; H 0.56 -3.52 -0.33; H 0.17 -3.73 -2.05; H -1.13 -3.71 -0.83; N -0.23 -1.81 -1.21; C -1.08 -1.19 -2.02; C -2.03 -1.91 -2.95; H -1.76 -2.96 -3.08; H -2.04 -1.42 -3.93; H -3.05 -1.85 -2.54; N -1.07 0.14 -1.90; C -2.02 0.94 -2.63; H -1.92 1.99 -2.32; H -1.86 0.91 -3.73; H -3.07 0.65 -2.45; B -0.54 3.93 -0.60; H 0.06 4.91 -0.27; H 0.03 3.07 -1.21; H -1.71 3.85 -0.39"}, {"saddle_between": "an intermediate with both the old and the new bonds and the products' complex, by descents on the potential, whose saddle is like this one", "imaginary_mode_cm-1": "114i", "enthalpy_over_the_free_reactants_at_298_K_kJ_mol": {"ωB97M-V": -6.4, "PW6B95-D3(BJ)": -0.3, "PBE0-D3(BJ)": 2.5, "r²SCAN-D4": 6.5, "range": "12.9 kJ/mol, of values near zero", "signs": "differ"}, "of_which_zero_point_kJ_mol": 10.2, "entropy_at_298_K_J_mol_K": -162.2, "parting": ["Sc–N 2.34 Å, order 0.25; summed over that group's 2 donor atoms, 0.28", "B–H 2.93 Å, order 0.05"], "forming": ["Sc–H 1.88 Å, order 0.93", "B–N 1.42 Å, order 1.25; summed over that group's 2 donor atoms, 1.27"], "charge_on_the_first_reactants_atoms_e": 0.25, "structure_Å": "Sc 0.00 0.00 0.00; C -3.02 1.50 0.59; H -4.01 1.10 0.31; H -2.72 2.22 -0.19; H -3.14 2.08 1.53; N -2.00 0.48 0.70; C -2.05 -0.51 1.57; C -3.24 -0.78 2.47; H -2.91 -0.97 3.50; H -3.94 0.06 2.47; H -3.77 -1.68 2.12; N -0.96 -1.28 1.59; C -0.95 -2.50 2.35; H -1.84 -3.13 2.16; H -0.89 -2.34 3.44; H -0.08 -3.11 2.06; C 2.26 -1.26 -2.91; H 1.64 -2.14 -2.71; H 1.70 -0.59 -3.56; H 3.20 -1.56 -3.41; N 2.52 -0.54 -1.66; C 2.76 -1.31 -0.50; C 3.89 -2.31 -0.52; H 4.25 -2.49 -1.55; H 4.73 -1.90 0.06; H 3.60 -3.26 -0.06; N 2.02 -1.08 0.51; C 2.33 -1.69 1.79; H 3.36 -1.44 2.11; H 1.63 -1.30 2.54; H 2.24 -2.79 1.76; C -1.44 -2.63 -1.51; H -0.99 -3.33 -0.79; H -1.50 -3.16 -2.48; H -2.48 -2.45 -1.17; N -0.65 -1.43 -1.57; C -1.06 -0.38 -2.29; C -2.26 -0.44 -3.20; H -2.34 -1.42 -3.69; H -2.22 0.35 -3.97; H -3.17 -0.28 -2.60; N -0.37 0.72 -2.05; C -0.70 1.99 -2.67; H -0.06 2.77 -2.22; H -0.52 1.98 -3.76; H -1.75 2.29 -2.51; B 2.70 0.86 -1.61; H 3.13 1.35 -0.61; H 2.54 1.48 -2.62; H 0.80 1.63 0.48"}], "lowest_complexes_found": [{"what": "an intermediate with both the old and the new bonds", "enthalpy_over_the_free_reactants_at_298_K_kJ_mol": {"ωB97M-V": -190.7, "PW6B95-D3(BJ)": -199.8, "PBE0-D3(BJ)": -205.1, "r²SCAN-D4": -198.9, "range": "14.4 kJ/mol, 7% of their mean size", "signs": "agree"}, "entropy_at_298_K_J_mol_K": -173.5, "parting": ["Sc–N 2.20 Å, order 0.43", "B–H 1.25 Å, order 0.75"], "forming": ["Sc–H 2.11 Å, order 0.22", "B–N 1.54 Å, order 0.88; summed over that group's 2 donor atoms, 0.92"], "other_bonds_between_the_two": ["Sc–B 2.56 Å, order 0.27", "Sc–H 2.16 Å, order 0.18"], "charge_on_the_first_reactants_atoms_e": 0.25}]}], "rates": {"°C": [100, 200, 300, 400], "log10_rate_constant_cm3_per_molecule_and_s": {"ωB97M-V": [-14.3, -14.0, -13.9, -13.8], "PW6B95-D3(BJ)": [-14.8, -14.6, -14.4, -14.3], "PBE0-D3(BJ)": [-15.2, -14.9, -14.7, -14.5], "r²SCAN-D4": [-15.8, -15.3, -15.0, -14.8], "range": [1.5, 1.3, 1.1, 1.0]}, "ωB97M-V_log10_chance_per_collision": [-5.1, -4.8, -4.8, -4.7], "ωB97M-V_limited_at_300_°C_by": "a saddle", "ωB97M-V_tunnelling_factor_at_the_highest_saddle": [1.0, 1.0, 1.0, 1.0]}, "doubts": ["Some of these results are doubtful; see the notes after them."], "notes_on_the_results": {"doubts": ["DFT didn't confirm the potential's lowest saddle for a stage of the singlet path, so the one given is from its next, which was up to 39 kJ/mol higher.", "Its highest saddle lies below the free reactants in electronic energy, where transition-state theory overstates the rate. No barrier was sought on the way into the complex before it.", "At 100 °C and 1 bar a complex's free energy in ωB97M-V is 126 kJ/mol under both the free reactants' and the products'. So once collisions have cooled it the pair can be held there, and the products may come far more slowly than this rate, which counts only free reactants."]}, "run_times": ["search over shapes, conformers and spins, with the learned potential OrbMol-v2, 2 runs (32 to 46 atoms): 127 to 242 s each on 16 vCPUs (AMD EPYC).", "ωB97X-D3(BJ) relaxations and vibrations, and single points in four functionals, in PySCF (46 atoms): 16,553 s on 32 vCPUs (AMD EPYC).", "search over shapes, conformers and spins, with the learned potential OrbMol-v2, 2 runs (4 to 18 atoms): 12 to 88 s each on 4 vCPUs (AMD EPYC).", "ωB97X-D3(BJ) relaxations and vibrations, and single points in four functionals, in PySCF (4 atoms): 14 s on 4 vCPUs (AMD EPYC).", "ωB97X-D3(BJ) relaxations and vibrations, and single points in four functionals, in PySCF (32 atoms): 3,937 s on 16 vCPUs (AMD EPYC).", "ωB97X-D3(BJ) relaxations and vibrations, and single points in four functionals, in PySCF (18 atoms): 461 s on 8 vCPUs (AMD EPYC).", "search for a reaction's path, with the learned potential OrbMol-v2 (50 atoms): 9,419 s on 16 vCPUs (AMD EPYC).", "ωB97X-D3(BJ) saddle search and vibrations, and single points in four functionals, in PySCF, 2 runs (50 atoms): 29,072 to 46,328 s each on 32 vCPUs (AMD EPYC).", "ωB97X-D3(BJ) relaxation of a complex, its vibrations, and single points in four functionals, in PySCF (50 atoms): 30,165 s on 32 vCPUs (AMD EPYC).", "search for a reaction's path, with the learned potential OrbMol-v2 (50 atoms): 2,404 s on 32 vCPUs (Intel Xeon)."]}